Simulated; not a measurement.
{"material": "P2₁/c Ba₃As₁₄(010) on R-3m CdCN₂(01-12)", "family": "junctions of semiconductors and insulators", "design": {"substrate": "CdCN2", "film": "Ba3As14", "fit": 1}, "method": "One abrupt interface between two stoichiometric slabs in vacuum, at 0 K, with the film strained to the substrate. Indices are on the axes of each space group's standard setting. Each crystal was relaxed beforehand in r²SCAN+rVV10 in VASP. The learned potential PET-MAD ranked its faces and endings, and with D3 chose the arrangement, and but for magnetic metals and some other magnets set the film's thinning and inner displacements and each slab's far face, which DFT holds as they are. r²SCAN+rVV10 in our DFT code (PAW, 480 eV, dipole correction) relaxed up to 6 Å on each side of the interface, and the same atoms of each slab alone, for up to three pairs of endings. The values are those of the pair with the highest work of separation less the cost of its two cuts, which is the potential's less what the bare slabs gain in DFT. Band edges are those of the unstrained bulk crystals in HSE06, plus any spin–orbit shift from r²SCAN in VASP, lined up by the atoms' potentials in each slab's middle, and followed to the interface along any field there.", "check_against_measurements": {"summary": "The valence offsets were compared with published measurements on 103 pairs, whatever face was measured, and the conduction offsets on 40, many of them derived from measured gaps. They were 0.91 and 0.93 eV off (root mean square). Half of the valence offsets were within 0.38 eV, but 19 missed by over 1 eV, and the worst by 3.9 eV. Sorted afterwards, those with a face that is said to be made neutral by a partly filled plane, or with a warning of a field, did no better than predicting no change, and those with a gap of over 6 eV were about 1.2 eV off. The work and the dipole are unchecked. About a fifth of the library was added after this comparison: most of its magnets, ordered alloys and semimetals, every crystal of over 24 atoms, and those with Pr, Nd or a noble gas.", "properties": {"valence offset": {"bar": "missed, with a mean error in a change of 0.92 eV, against a bar of 0.35 and 1.76 for predicting no change", "least_change_taken_as_resolved": "0.95 eV"}, "conduction offset": {"bar": "missed, with a mean error in a change of 0.70 eV, against a bar of 0.35 and 1.42 for predicting no change", "least_change_taken_as_resolved": "0.95 eV"}}}, "known_limit": "Our DFT code often warns that a k-mesh, which is shifted off Γ, lacks the crystal's symmetry. For 107 bulk crystals with that warning, the HSE06 gaps were within 0.1 eV of VASP's. Its effect on the slabs is untested.", "warnings": ["Only those faces of Ba₃As₁₄ that have small cells were tried, so it may have one of lower energy.", "Nothing tests how far the two crystals would react in time, or whether this interface could be grown. Other faces, endings or oxygen contents can give very different values."], "caution": "Some of these results are doubtful; see the notes after them.", "substrate": {"formula": "CdCN2", "space_group": "R-3m", "lattice_lengths_A": [3.533, 3.533, 14.586], "face": "(01-12)", "cells_in_the_ending": 1, "outer_planes_before_relaxing": "N, CdC at 0.5 Å, N at 1.0 Å, N at 2.8 Å", "on_the_relaxed_bare_face": "each element's outermost atom lies at a depth of 0.0 Å for N, 0.3 Å for C and 0.4 Å for Cd", "hse06_gap_eV": 3.6, "r2scan_rvv10_gap_without_spin_orbit_coupling_eV": 2.73, "spin_orbit_coupling_included": true, "bare_ionisation_energy_eV": 5.7, "bare_electron_affinity_eV": 2.11}, "film": {"formula": "Ba3As14", "space_group": "P2_1/c", "lattice_lengths_A": [6.878, 13.681, 12.175], "face": "(010)", "cells_in_the_ending": 1, "outer_planes_before_relaxing": "As, As at 0.8 Å, As at 1.3 Å, BaAs at 1.8 Å (the cut goes through a plane of As₂, and leaves it partly filled, with As)", "on_the_relaxed_bare_face": "each element's outermost atom lies at a depth of 0.0 Å for As and 2.2 Å for Ba", "note": "The lattice lengths are the unstrained crystal's, and the bare levels the strained film's.", "hse06_gap_eV": 1.76, "r2scan_rvv10_gap_without_spin_orbit_coupling_eV": 1.4, "spin_orbit_coupling_included": true, "bare_ionisation_energy_eV": 5.56, "bare_electron_affinity_eV": 3.8}, "fit": "1 cell of Ba₃As₁₄(010) on 4 of CdCN₂(01-12), with [100] along [2-1-10], in 74.5 Å² and 180 atoms; the film is strained by +4.8% and +2.7% in the plane and −2.1% along its normal", "values": {"valence_offset_eV": 0.74, "conduction_offset_eV": -1.1, "work_of_separation_J_per_m2": 0.44, "shortest_distance_across_A": 2.63, "interface_dipole_eV": 0.6, "alignment": "straddling (type I), with the lower conduction edge in Ba₃As₁₄ and the higher valence edge in Ba₃As₁₄"}, "standard_errors": {}, "definitions": {"valence_offset_eV": "The film's valence edge less the substrate's.", "conduction_offset_eV": "The film's conduction edge less the substrate's.", "work_of_separation_J_per_m2": "The energy to part the interface into two relaxed slabs, with the film still strained.", "shortest_distance_across_A": "The shortest distance between an atom of the substrate and one of the film.", "interface_dipole_eV": "How far joining raises the film's levels against the substrate's, from where a common vacuum level puts them."}, "search": ["the learned potential PET-MAD, with D3's dispersion, relaxed 32 placings, and has a work of separation of 0.41 J/m² for this one", "CdCN₂ ends, before relaxing and in one cell of its face, in N, CdC at 0.5 Å, N at 1.0 Å, N at 2.8 Å", "Ba₃As₁₄ ends, before relaxing and in one cell of its face, in As, As at 0.8 Å, As at 1.3 Å, BaAs at 1.8 Å (the cut goes through a plane of As₂, and leaves it partly filled, with As)"], "other_endings": [], "bonding": "shortest distance across 2.63 Å (As–Cd, the film's atom first); contacts within 1.17 times their covalent radii and 0.7 Å of both atoms' shortest: As–Cd 2.7 per nm² at 2.63–2.96 Å, Ba–N 2.7 per nm² at 2.81–2.82 Å, Ba–C 1.3 per nm² at 3.32 Å", "structure": {"cell_A": [[7.066, 0.0, 0.0], [0.0, 10.545, 0.0], [0.0, 0.0, 60.48]], "symbols": "N Cd C N N Cd C N N Cd C N N Cd C N N Cd C N N Cd C N N Cd C N N Cd C N N Cd C N N Cd C N N Cd C N N Cd C N N Cd C N N Cd C N N Cd C N N Cd C N N Cd C N N Cd C N N Cd C N N Cd C N N Cd C N N Cd C N N Cd C N N Cd C N N Cd C N N Cd C N N Cd C N N Cd C N As As As Ba As As As As Ba As As As As Ba As As As As As As Ba As As As As Ba As As As As Ba As As As As As As Ba As As As As Ba As As As As Ba As As As As As As Ba As As As As Ba As As As As Ba As As As", "substrate_atoms": 112, "positions_from_the_learned_potential_A": [[1.77, 1.88, 6.99], [0.0, 3.27, 7.39], [1.77, 0.7, 7.3], [1.77, 4.78, 7.64], [3.53, 3.13, 9.74], [1.77, 4.62, 10.08], [7.07, 1.98, 10.15], [0.0, 0.82, 10.56], [1.77, 4.31, 12.44], [0.0, 0.54, 12.91], [1.77, 3.17, 12.91], [1.77, 2.04, 13.39], [3.53, 0.22, 15.26], [1.77, 1.72, 15.74], [0.0, 4.36, 15.74], [0.0, 3.22, 16.21], [1.77, 1.4, 18.08], [0.0, 2.91, 18.56], [1.77, 0.27, 18.56], [1.77, 4.41, 19.03], [3.57, 2.65, 20.95], [1.78, 4.12, 21.34], [7.03, 1.44, 21.41], [7.01, 0.29, 21.84], [1.88, 3.94, 23.72], [6.97, 0.16, 24.2], [1.84, 2.71, 23.9], [1.78, 1.51, 24.0], [1.77, 7.15, 6.99], [0.0, 8.54, 7.39], [1.77, 5.98, 7.3], [1.77, 10.06, 7.64], [3.53, 8.4, 9.74], [1.77, 9.89, 10.08], [7.07, 7.25, 10.15], [0.0, 6.09, 10.56], [1.77, 9.58, 12.44], [0.0, 5.81, 12.91], [1.77, 8.45, 12.91], [1.77, 7.31, 13.39], [3.53, 5.49, 15.26], [1.77, 6.99, 15.74], [0.0, 9.63, 15.74], [0.0, 8.5, 16.21], [1.77, 6.68, 18.08], [0.0, 8.18, 18.56], [1.77, 5.54, 18.56], [1.77, 9.68, 19.03], [3.53, 7.9, 20.88], [1.74, 9.39, 21.37], [7.05, 6.75, 21.38], [7.06, 5.62, 21.85], [1.87, 8.89, 23.68], [0.1, 5.29, 24.15], [1.69, 7.84, 24.25], [1.55, 6.78, 24.9], [5.3, 1.88, 6.99], [3.54, 3.27, 7.39], [5.3, 0.7, 7.3], [5.3, 4.78, 7.64], [7.06, 3.13, 9.74], [5.3, 4.62, 10.08], [3.53, 1.98, 10.15], [3.53, 0.82, 10.56], [5.3, 4.31, 12.44], [3.53, 0.54, 12.91], [5.3, 3.17, 12.91], [5.3, 2.04, 13.39], [7.07, 0.22, 15.26], [5.3, 1.72, 15.74], [3.53, 4.36, 15.74], [3.53, 3.22, 16.21], [5.3, 1.4, 18.08], [3.53, 2.91, 18.56], [5.3, 0.27, 18.56], [5.3, 4.41, 19.03], [7.06, 2.59, 20.98], [5.31, 4.12, 21.38], [3.56, 1.47, 21.31], [3.55, 0.31, 21.68], [5.35, 4.09, 23.99], [3.54, 0.15, 24.04], [5.31, 2.86, 24.22], [5.25, 1.67, 24.4], [5.3, 7.15, 6.99], [3.54, 8.54, 7.39], [5.3, 5.98, 7.3], [5.3, 10.06, 7.64], [7.06, 8.4, 9.74], [5.3, 9.89, 10.08], [3.53, 7.25, 10.15], [3.53, 6.09, 10.56], [5.3, 9.58, 12.44], [3.53, 5.81, 12.91], [5.3, 8.45, 12.91], [5.3, 7.31, 13.39], [7.07, 5.49, 15.26], [5.3, 6.99, 15.74], [3.53, 9.63, 15.74], [3.53, 8.5, 16.21], [5.3, 6.68, 18.08], [3.53, 8.18, 18.56], [5.3, 5.54, 18.56], [5.3, 9.68, 19.03], [7.06, 7.88, 20.91], [5.29, 9.34, 21.39], [3.55, 6.77, 21.35], [3.57, 5.64, 21.83], [5.19, 9.09, 23.83], [3.53, 5.46, 24.11], [4.9, 8.1, 24.52], [4.6, 7.15, 25.23], [5.1, 4.7, 53.49], [6.78, 6.22, 52.62], [5.5, 8.24, 52.24], [5.96, 2.59, 51.23], [3.43, 4.99, 51.84], [3.69, 7.31, 51.03], [6.99, 5.43, 50.3], [3.32, 1.28, 49.81], [0.59, 8.56, 49.68], [4.68, 5.48, 49.66], [1.1, 1.34, 48.98], [4.53, 9.96, 48.7], [4.8, 1.78, 47.84], [1.93, 4.49, 47.66], [2.9, 8.97, 47.25], [1.52, 0.38, 46.78], [6.8, 7.12, 46.82], [3.28, 1.87, 45.98], [5.04, 5.64, 46.01], [6.43, 3.69, 45.53], [5.47, 9.77, 45.14], [1.27, 7.05, 44.98], [0.97, 4.72, 44.06], [4.64, 6.64, 43.83], [1.35, 10.5, 43.11], [4.12, 3.3, 43.04], [6.89, 6.65, 42.98], [3.6, 10.51, 42.26], [0.21, 1.87, 42.03], [6.97, 10.08, 41.12], [2.77, 7.37, 40.96], [1.8, 2.9, 40.56], [3.19, 0.95, 40.08], [4.97, 4.74, 40.13], [1.44, 10.0, 39.27], [6.72, 6.23, 39.32], [5.33, 8.18, 38.84], [6.3, 2.09, 38.45], [3.43, 4.81, 38.28], [3.74, 7.15, 37.37], [0.07, 5.23, 37.14], [3.36, 1.36, 36.43], [0.58, 8.57, 36.35], [4.88, 5.23, 36.29], [1.11, 1.36, 35.58], [4.5, 9.99, 35.34], [4.81, 1.78, 34.44], [1.93, 4.49, 34.27], [2.9, 8.97, 33.86], [1.52, 0.38, 33.39], [6.8, 7.12, 33.44], [3.28, 1.87, 32.59], [5.04, 5.64, 32.63], [6.43, 3.69, 32.14], [5.3, 9.67, 31.68], [1.28, 7.1, 31.61], [1.04, 4.73, 30.77], [4.7, 6.54, 30.34], [0.86, 0.58, 30.07], [4.01, 3.13, 29.72], [6.98, 6.6, 29.59], [2.98, 10.47, 29.2], [0.13, 2.46, 28.65], [6.31, 0.16, 28.23], [2.78, 7.43, 27.3], [1.86, 2.9, 27.11], [2.66, 0.6, 26.9], [0.65, 9.82, 26.56]], "relaxed_positions_A": [[1.77, 1.88, 6.99], [0.0, 3.27, 7.39], [1.77, 0.7, 7.3], [1.77, 4.78, 7.64], [3.53, 3.13, 9.74], [1.77, 4.62, 10.08], [7.07, 1.98, 10.15], [0.0, 0.82, 10.56], [1.77, 4.31, 12.44], [0.0, 0.54, 12.91], [1.77, 3.17, 12.91], [1.77, 2.04, 13.39], [3.53, 0.22, 15.26], [1.77, 1.72, 15.74], [0.0, 4.36, 15.74], [0.0, 3.22, 16.21], [1.77, 1.4, 18.08], [0.0, 2.91, 18.56], [1.77, 0.27, 18.56], [1.77, 4.41, 19.03], [3.57, 2.62, 20.93], [1.78, 4.12, 21.34], [7.03, 1.43, 21.39], [7.01, 0.28, 21.83], [1.85, 3.91, 23.68], [6.98, 0.12, 24.2], [1.83, 2.68, 23.83], [1.78, 1.48, 23.93], [1.77, 7.15, 6.99], [0.0, 8.54, 7.39], [1.77, 5.98, 7.3], [1.77, 10.06, 7.64], [3.53, 8.4, 9.74], [1.77, 9.89, 10.08], [7.07, 7.25, 10.15], [0.0, 6.09, 10.56], [1.77, 9.58, 12.44], [0.0, 5.81, 12.91], [1.77, 8.45, 12.91], [1.77, 7.31, 13.39], [3.53, 5.49, 15.26], [1.77, 6.99, 15.74], [0.0, 9.63, 15.74], [0.0, 8.5, 16.21], [1.77, 6.68, 18.08], [0.0, 8.18, 18.56], [1.77, 5.54, 18.56], [1.77, 9.68, 19.03], [3.52, 7.88, 20.86], [1.75, 9.38, 21.37], [7.05, 6.74, 21.37], [7.06, 5.62, 21.86], [1.86, 8.86, 23.65], [0.07, 5.27, 24.2], [1.69, 7.8, 24.21], [1.56, 6.74, 24.86], [5.3, 1.88, 6.99], [3.54, 3.27, 7.39], [5.3, 0.7, 7.3], [5.3, 4.78, 7.64], [7.06, 3.13, 9.74], [5.3, 4.62, 10.08], [3.53, 1.98, 10.15], [3.53, 0.82, 10.56], [5.3, 4.31, 12.44], [3.53, 0.54, 12.91], [5.3, 3.17, 12.91], [5.3, 2.04, 13.39], [7.07, 0.22, 15.26], [5.3, 1.72, 15.74], [3.53, 4.36, 15.74], [3.53, 3.22, 16.21], [5.3, 1.4, 18.08], [3.53, 2.91, 18.56], [5.3, 0.27, 18.56], [5.3, 4.41, 19.03], [7.06, 2.58, 20.96], [5.32, 4.11, 21.4], [3.56, 1.45, 21.31], [3.55, 0.29, 21.7], [5.34, 4.06, 23.93], [3.54, 0.12, 24.07], [5.31, 2.83, 24.18], [5.26, 1.64, 24.38], [5.3, 7.15, 6.99], [3.54, 8.54, 7.39], [5.3, 5.98, 7.3], [5.3, 10.06, 7.64], [7.06, 8.4, 9.74], [5.3, 9.89, 10.08], [3.53, 7.25, 10.15], [3.53, 6.09, 10.56], [5.3, 9.58, 12.44], [3.53, 5.81, 12.91], [5.3, 8.45, 12.91], [5.3, 7.31, 13.39], [7.07, 5.49, 15.26], [5.3, 6.99, 15.74], [3.53, 9.63, 15.74], [3.53, 8.5, 16.21], [5.3, 6.68, 18.08], [3.53, 8.18, 18.56], [5.3, 5.54, 18.56], [5.3, 9.68, 19.03], [7.04, 7.87, 20.89], [5.29, 9.33, 21.4], [3.55, 6.76, 21.35], [3.57, 5.63, 21.84], [5.19, 9.06, 23.81], [3.5, 5.41, 24.13], [4.92, 8.06, 24.49], [4.64, 7.09, 25.19], [5.07, 4.71, 53.48], [6.75, 6.23, 52.61], [5.47, 8.25, 52.23], [5.94, 2.59, 51.22], [3.4, 5.0, 51.83], [3.67, 7.32, 51.02], [6.96, 5.44, 50.29], [3.3, 1.29, 49.8], [0.56, 8.57, 49.66], [4.66, 5.49, 49.65], [1.07, 1.35, 48.97], [4.5, 9.97, 48.69], [4.77, 1.79, 47.82], [1.9, 4.5, 47.65], [2.87, 8.98, 47.24], [1.49, 0.39, 46.77], [6.77, 7.13, 46.81], [3.25, 1.88, 45.97], [5.02, 5.65, 46.0], [6.4, 3.7, 45.51], [5.44, 9.78, 45.13], [1.24, 7.06, 44.97], [0.94, 4.73, 44.05], [4.61, 6.65, 43.82], [1.33, 10.51, 43.1], [4.09, 3.31, 43.03], [6.87, 6.66, 42.97], [3.58, 10.52, 42.25], [0.18, 1.88, 42.01], [6.94, 10.09, 41.11], [2.74, 7.38, 40.95], [1.77, 2.91, 40.55], [3.16, 0.96, 40.07], [4.94, 4.75, 40.12], [1.41, 10.01, 39.26], [6.7, 6.23, 39.31], [5.31, 8.19, 38.82], [6.27, 2.1, 38.44], [3.4, 4.82, 38.27], [3.72, 7.16, 37.36], [0.04, 5.24, 37.13], [3.33, 1.37, 36.42], [0.55, 8.58, 36.34], [4.86, 5.24, 36.27], [1.08, 1.36, 35.57], [4.47, 10.0, 35.32], [4.78, 1.79, 34.43], [1.9, 4.5, 34.26], [2.87, 8.98, 33.85], [1.49, 0.39, 33.38], [6.77, 7.13, 33.43], [3.25, 1.88, 32.58], [5.02, 5.65, 32.62], [6.4, 3.7, 32.13], [5.34, 9.7, 31.69], [1.25, 7.1, 31.6], [0.99, 4.74, 30.73], [4.67, 6.57, 30.35], [0.89, 0.59, 30.02], [3.99, 3.15, 29.69], [6.93, 6.61, 29.57], [3.02, 10.43, 29.16], [0.15, 2.46, 28.56], [6.31, 0.18, 28.19], [2.81, 7.37, 27.31], [1.86, 2.88, 27.0], [2.68, 0.58, 26.87], [0.68, 9.78, 26.56]], "largest_force_eV_per_A": 0.037}, "notes_on_the_results": {"warnings": ["Ba₃As₁₄'s bare levels, and so the dipole, are those of its partly filled plane, and may be far from a real surface's. So may the line-up, where the crystals hardly bond."]}, "run_times": ["structure search with the learned potential PET-MAD and D3 (180 atoms): 901 s on 16 vCPUs (AMD EPYC).", "r²SCAN+rVV10 potentials and edges of a bulk crystal in our DFT code, 2 runs (4 to 34 atoms): 4 to 16 s each on 16 vCPUs (AMD EPYC).", "HSE06 band edges of a bulk crystal in our DFT code (4 atoms): 6 s on 16 vCPUs (AMD EPYC).", "HSE06 band edges of a bulk crystal in our DFT code (34 atoms): 66 s on 60 vCPUs (Intel Xeon).", "r²SCAN+rVV10 relaxation of a slab in our DFT code, 3 runs (68 to 180 atoms): 60 to 430 s each on 16 vCPUs (AMD EPYC).", "r²SCAN+rVV10 single point of a slab in our DFT code, 3 runs (68 to 180 atoms): 27 to 209 s each on 16 vCPUs (AMD EPYC)."]}